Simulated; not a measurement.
{"formula": "Ba3Se2Br2", "space_group": "C2/m", "property": "band gap", "method": {"name": "HSE06, without phonons or spin–orbit coupling, but for the values that name the coupling", "program": "dft", "known_error": "In our tests on 150 semiconductors to which it gave 1 to 4 eV, HSE06 missed the measured gap by 0.3 eV on average, and was up to about 1 eV too narrow in ionic ones."}, "notes": ["In our tests on 16 gaps under 4 eV, HSE06 with the coupling was 0.2 eV narrower than measured on average, and it can be 1 eV narrower in an ionic crystal.", "Coordinates of k are in the reciprocal axes of the conventional cell."], "structure": {"cell": {"a": 15.593, "b": 4.64, "c": 8.441, "beta": 104.73}, "sites": [["Ba", "2a", 0, 0, 0], ["Ba", "4i", 0.2236, 0, 0.7554], ["Se", "4i", 0.3749, 0, 0.0966], ["Br", "4i", 0.1497, 0, 0.3536]], "relaxed_in": "r²SCAN+rVV10", "starting_structure": "a guess, made by putting other elements into a known structure and scaling its cell"}, "values": {"band_gap_eV": 3.48, "gap_type": "indirect", "valence_top_at": "zone-boundary point k = (0, 0, 0.5)", "conduction_bottom_at": "zone-boundary point k = (1, 0, 0)", "least_direct_gap_eV": 3.69, "least_direct_gap_at": "zone-boundary point k = (1, 0, 0)", "band_gap_with_spin_orbit_eV": 3.39}, "ground_state": {"method": "r²SCAN+rVV10", "program": "dft", "energy_above_hull_meV_per_atom": 108, "band_gap_eV": 2.94, "magnetic_order": "none"}, "notes_on_the_results": {"notes": ["The gap with spin–orbit coupling is HSE06's, less the 0.09 eV that the coupling takes from the gap in r²SCAN on this structure."]}, "run_times": {"this_property": ["HSE06 single point with band energies (7 atoms, 36 k-points, bands at 5 k-points): 13 s on 16 vCPUs (Intel Xeon).", "r²SCAN single point, 2 runs (7 atoms): 9 s (36 k-points) and 14 s (128 k-points) on 4 vCPUs (Intel Xeon).", "r²SCAN single point with band energies, 2 runs (7 atoms, 36 k-points): 13 s (bands at 27 k-points) and 22 s (bands at 85 k-points) on 4 vCPUs (Intel Xeon).", "r²SCAN+SOC single point with band energies (7 atoms, 36 k-points, with a search for the band edges over many further k-points): 17 s on 16 vCPUs (Intel Xeon).", "Together these used 12 vCPU-minutes.", "Of these, the runs added for a study of the band edges with spin–orbit coupling (methods run: r²SCAN, r²SCAN+SOC) used 8.4 vCPU-minutes.", "A calculation may also rest on runs that weren't added for it."]}}